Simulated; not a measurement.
{"formula": "KY2OsO6", "space_group": "P2_1/c", "property": "magnetic ground state among collinear orders", "method": {"name": "r²SCAN", "program": "dft", "known_error": "On insulators without a U in our tests, it told rightly whether a magnet has a net moment or is an antiferromagnet in 124 of 135, missed measured ordered moments by 0.4 μB on average, and gave an order to 9 of 22 that really have none. Its competing phases and elements may have used any of our builds. Put on one zero, their energies agreed within 0.13 meV per atom in nine of ten, but about one magnetic run in fifty ended in another state."}, "notes": ["The moments are spins alone, and a site's is that within a sphere whose radius is about 0.4 of its atom's shortest bond. That holds only a third to three quarters of a 4d or 5d ion's spin.", "A label such as O1 counts that element's sites, in the structure's order.", "The values with spin–orbit coupling rest on a further run, with no atom moved and the spins started along c. All the others leave it out.", "With spin–orbit coupling a gap in r²SCAN is usually too narrow, so it needn't be nearer the real one than the gap without.", "The magnetic orders were compared without spin–orbit coupling, which is strong on Os, and can change which is lowest."], "caution": "Some of these results are doubtful; see the notes after them.", "structure": {"cell": {"a": 5.529, "b": 5.715, "c": 10.603, "beta": 123.68}, "sites": [["K", "2a", 0, 0, 0], ["Y", "4e", 0.212, 0.0626, 0.7498], ["Os", "2d", 0.5, 0, 0.5], ["O", "4e", 0.1495, 0.184, 0.4101], ["O", "4e", 0.2407, 0.7311, 0.3927], ["O", "4e", 0.494, 0.0926, 0.3149]], "relaxed_in": "r²SCAN", "starting_structure": "a guess, made by putting other elements into a known structure and scaling its cell"}, "values": {"magnetic_order": "antiferromagnetic", "kind_of_order_is_decided_in_this_method": true, "net_moment_μB_per_formula_unit": 0.0, "site_moments_μB": {"Os": [1.36, -1.36], "O1": [0.14, -0.14], "O2": [0.09, -0.09], "O3": [0.08, -0.08]}, "with_spin_orbit": {"sizes_of_spin_moments_μB": {"Os": 1.32}}, "without_it_on_the_same_k_points": {"sizes_of_spin_moments_μB": {"Os": 1.36}}, "list_of_orders": [{"order": "the ground state's order (spins opposed in none of the Os–Os pairs at 5.53 Å, none at 5.71 Å and all at 5.86 Å)", "energy_meV_per_magnetic_atom": -13.2}, {"order": "spins opposed in none of the Os–Os pairs at 5.53 Å, all at 5.71 Å and half at 5.86 Å", "energy_meV_per_magnetic_atom": -9.9}, {"order": "spins opposed in all of the Os–Os pairs at 5.53 Å, none at 5.71 Å and all at 5.86 Å", "energy_meV_per_magnetic_atom": -9.6}, {"order": "spins opposed in all of the Os–Os pairs at 5.53 Å, all at 5.71 Å and half at 5.86 Å", "energy_meV_per_magnetic_atom": -8.3}, {"order": "parallel spins", "energy_meV_per_magnetic_atom": 0}]}, "ground_state": {"method": "r²SCAN", "program": "dft", "energy_above_hull_meV_per_atom": 127}, "notes_on_the_results": {"notes": ["By their coarse meshes of k-points, the list's energies can be several meV off.", "The crystal's relaxation moved far from the starting structure.", "Started from a learned potential's guess instead, DFT relaxes the crystal into another form, with space group Pmn2_1 and 14.28 Å³ per atom, which is 49 meV per atom lower, and which the energy above the hull doesn't count. That form is antiferromagnetic, with moments of up to 1.37 μB within atomic spheres.", "Spins are parallel out to 5.71 Å, and opposed in all of the Os–Os pairs at 5.86 Å and in all at 6.02 Å. The spins form alternating (001) layers, 4.4 Å apart.", "This is the lowest state found from 14 collinear starts. The list's distances and energies, per Os, are from rougher runs with fewer k-points, on the structure relaxed from parallel spins. With the full k-points, and relaxed only where that promised a gain, this state lies 13.2 meV per Os below parallel spins. Relaxing this order promised next to no gain, so its structure is the one to which the parallel start relaxed. The list leaves out further states, from −7.5 up.", "Without a U, the gap in r²SCAN of a compound with moments on an open d shell can be several times too narrow."]}}